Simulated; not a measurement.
{"film": "amorphous In–Sn oxide (In:Sn = 5:1)", "defect": "one H in an oxygen vacancy", "series": "Single H atoms in oxygen vacancies in amorphous In–Sn oxide (In:Sn = 5:1), from site to site", "method": "Plane-wave PAW DFT in our DFT code, at the one k-point (¼, ¼, ¼) and at the film's own fixed lattice. r²SCAN found the structures, with the middle of a smooth cutoff at 330 eV in the searches and then at 540 eV. HSE06, DD-PBE0 and HISS are single points at those structures, at 510 eV. DD-PBE0 has 1/ε∞ = 0.242 of exact exchange, by the film's calculated ε∞, and HISS is a double range-separated hybrid. An even number of electrons was relaxed without spin, and then tested for a lower magnetic state in r²SCAN, but in the hybrids only at saddles with a narrow gap. \"HSE06, relaxed\" is no single point, but has each structure converged again in HSE06. At each charge DFT relaxed starting structures about the site, and for a full shell that stayed there a learned potential proposed more. The lowest form at the site was taken, which needn't be the lowest in the cell. Where hops were searched, it then settled, step by step, into any lower minimum that it reaches with its electrons kept, either over less than 0.2 eV or, if that minimum is no hop away, by a way no higher than its lowest hop. Values are for the settled form unless they say otherwise. Only forms with the H on metal were searched, and a hydroxyl beside trapped electrons may lie lower, as one did by 1.1 eV in r²SCAN in a cell of amorphous SnO₂. Further electrons count as the defect's if a metal within 4.2 Å of the H has a good share of them, so their trap may be a new bond beside it. Some starts at −1 moved metals, an O or the H by 1 to 3 Å to make room for one, and how fast such a form arises is unknown. The learned potential followed up only the first round of those starts, and only where that gave a new or lower form. A hop moves an O or H by over 1.5 Å to another site, or changes what an H is bonded to. It keeps any trapped electrons at every minimum and saddle on its way, and in r²SCAN has a barrier back of at least 0.15 eV. Its barrier is r²SCAN's highest saddle over the start, with no zero-point energy or correction for images. Where it has several, those within 0.1 eV of that one were tested too, and some lower ones, as where its prefactor is large. Its rate adds the waiting time over any of them that lengthens the wait by a quarter or more in some method. An untested one may still be the slowest. A rate is along that one way, and counts no time in any minimum but the start. A hop's end may fall further. A single hop may be undone, so these aren't the activation energies of diffusion. Climbing-image nudged elastic bands (NEBs) ran towards the likeliest neighbouring minima. A saddle was sought at each hump, and any that converged was relaxed down both sides, until saddles, or NEBs with no hump, joined the two ends, or a few rounds had run. The lowest hops found are given, with each sort of end in turn. Rates are from harmonic transition-state theory with quantum modes and no thermal expansion, times Skodje and Truhlar's tunnelling factor for a parabolic barrier. A prefactor is one saddle's rate divided by exp(−barrier/kT), so it includes the zero-point energy, which the barrier leaves out. Every method's rate has r²SCAN's prefactor, in which any other mode within 15 cm⁻¹ of zero counts as 15. The modes are the whole cell's, at the lower cutoff. Structures and charges are r²SCAN's. A metal counts as bonded to O and to H within 2.65 and 2.45 Å for In and 2.6 and 2.35 Å for Sn. A bond to O is broken or made if it passes that by 0.15 Å on both sides. Coordinates are in Å from the O, the vacant site, the H or the middle of two H.", "film's_making": "The film is modelled by 6 cubic and periodic cells of 155 atoms, with no surface and no hydrogen of their own. They're fully oxidised (In at +3, Sn at +4), so no cation dopes them, and they have no carriers. A learned potential cooled each from a melt, at 30 K/ps from 1,900 to 700 K, at no pressure. Its cations began mixed at random, and cells so small can't show whether they would separate. 3 more of this film's cells were dropped for beginning to crystallise. r²SCAN relaxed the cells to zero pressure, though a cube keeps a shear stress, mostly of 1 to 2 GPa, and aged them: it put a vacancy (neutral, and +2) or a proton at each O, or a hydride beside each metal atom, relaxed, undid that and relaxed again, and kept forms that were over 0.04 eV lower with no O–O or metal–metal bond. A wider search can still find lower ones. A sputtered or ALD film isn't made so, and its structure may differ.", "known_errors": "A random sample of defects was repeated, across some tens of amorphous oxides of In or Sn with various other cations. At the same structures, 55 r²SCAN barriers differed in VASP by 0.04 eV (root mean square; 5% of their mean). Against the RPA at the same structures, 227 barriers differed by 14% of their mean in r²SCAN, 8% in HSE06, 7% in DD-PBE0 and 18% in HISS (root mean squares). On average r²SCAN's were 7% lower, and HISS's 7% higher. The following tests are of the same methods in amorphous In–Ga–Zn oxides, and not in this film. At 34 sites r²SCAN's search was repeated with twice the effort and another seed. Of their 50 lowest barriers, 37 stayed within 0.05 eV. The rest moved by a median of 24%, and three several-fold, mostly as the defect began in another form. At the full cutoff and with opposite finite differences, 12 hops' r²SCAN prefactors moved by 0.08 of a decade (root mean square; 20%), but the harmonic approximation itself wasn't tested. Converged again in cells eight times as large, in r²SCAN at the lower cutoff, 61 barriers moved by 0.10 eV (root mean square; 12% of their mean), and most where the defect rearranges the film widely. Nine more had saddles whose filled level lay over r²SCAN's conduction edge or within 0.3 eV of it, and at least four of those ionised. Even with their electrons kept at the defect, the nine fell by 25% on average (17% in HSE06 at those structures), and two by over 75%.", "lab_check": "Nothing that this method gives for defects in this film has been checked against measurements. Against six measured amorphous oxides with Sn or Mg, HSE06's gaps were on average 31% too narrow, and HISS's and DD-PBE0's 12 and 15% off (root mean squares). What follows is of the same method in oxides of In, Ga and Zn alone. We found no measured barrier or rate that is known to be this defect's, so these values are unchecked. Models of films' anneals and transistors' drift that were built on like calculations have missed their tests against measurements.", "cell": {"atoms": "In50 Sn10 O95", "side_Å": 12.66, "film's_density_g/cm³": 6.92}, "site": "cell 5, site 128 (In2Sn), an O that was chosen at random, apart from its cell's others", "charges": [{"charge": "+1", "start": {"vacant_O_site_in_the_perfect_film": {"its_metals_(and_how_many_O_each_has)": "Sn at 1.95 Å (6 O), In at 2.13 Å (6 O), In at 2.17 Å (6 O)", "Bader_charge_e": -1.3, "electron's_potential_energy_over_the_mean_at_O_eV": 0.07}, "hydrogen_is": "H on metal", "hydrogen": [{"nearest_O_Å": 2.42, "its_metals": "Sn at 1.79 Å (5 O), In at 1.82 Å (5 O)", "Bader_charge_e": -0.44}]}, "search": "69 relaxations at neighbouring places, 35 NEBs and 42 saddles", "ionising": "It can give electrons to the conduction band, as it becomes a hydroxyl. In r²SCAN the lowest such way found has its top 0.73 eV over the start. That is only an upper bound, and has no rate, since the band lies well over its true edge at this k-point.", "hops": [{"hop": "the O about the H rearrange", "saddles_on_the_way": 2, "H_moves_Å": [1.38], "film's_change": {"furthest_move": "O by 1.85 Å", "move_over_0.5_Å": "10 O and 2 In", "bonds_broken": "7 In–O and 3 Sn–O", "bonds_made": "6 In–O and 2 Sn–O"}, "saddle": {"its_unstable_mode_moves_most": "O", "hydrogen": [{"nearest_O_Å": 2.582, "its_metals": "Sn at 1.74 Å (4 O)", "Bader_charge_e": -0.4}], "moving_O's_metals": "In at 1.98 Å (6 O), In at 2.01 Å (5 O)", "atoms_within_3.5_Å_of_the_moving_O_xyz": "O 0.00 0.00 0.00; In 1.28 1.51 -0.10; In -1.72 -1.01 -0.20; H -1.31 -0.51 2.22; O 1.16 -2.49 0.39; O -2.53 1.02 0.54; O -0.42 2.81 0.39; O -0.87 -1.94 -1.95; O 1.38 0.92 -2.41; In -1.77 2.17 -1.19; O 3.05 0.10 -0.22; Sn 2.59 -1.40 1.12; O -1.98 0.50 -2.43; In -0.13 -0.25 -3.18; O 1.56 -0.62 2.73; In -1.40 1.97 2.10", "imaginary_wavenumber_cm⁻¹": 97}, "end": {"hydrogen_is": "H on metal", "hydrogen": [{"nearest_O_Å": 2.316, "its_metals": "Sn at 1.75 Å (5 O), In at 2.35 Å (5 O)", "Bader_charge_e": -0.4}]}, "end_over_the_start_eV": {"r²SCAN": 0.1, "HSE06": 0.1, "DD-PBE0": 0.09, "HISS": 0.19, "HSE06, relaxed": 0.08}, "barrier_eV": {"r²SCAN": 0.45, "HSE06": 0.44, "DD-PBE0": 0.43, "HISS": 0.5, "HSE06, relaxed": 0.44}, "barrier's_range_across_methods": {"eV": 0.07, "percent_of_their_mean": 16}, "zero-point_change_eV": -0.02, "rates": {"100 °C": {"prefactor_THz": 10.0, "log10_of_the_rate_per_second": {"r²SCAN": 7.0, "HSE06": 7.1, "DD-PBE0": 7.2, "HISS": 6.2, "HSE06, relaxed": 7.1}, "range_in_decades": 1.0, "H's_rate_over_D's": 1.1}, "250 °C": {"prefactor_THz": 8.9, "log10_of_the_rate_per_second": {"r²SCAN": 8.6, "HSE06": 8.7, "DD-PBE0": 8.8, "HISS": 8.1, "HSE06, relaxed": 8.8}, "range_in_decades": 0.7, "H's_rate_over_D's": 1.1}, "400 °C": {"prefactor_THz": 8.3, "log10_of_the_rate_per_second": {"r²SCAN": 9.6, "HSE06": 9.6, "DD-PBE0": 9.7, "HISS": 9.1, "HSE06, relaxed": 9.7}, "range_in_decades": 0.5, "H's_rate_over_D's": 1.1}}}, {"hop": "from H on metal to a hydroxyl", "saddles_on_the_way": 2, "H_moves_Å": [3.06], "film's_change": {"furthest_move": "O by 1.42 Å", "move_over_0.5_Å": "6 O and 2 In", "bonds_broken": "5 In–O and 2 Sn–O", "bonds_made": "6 In–O"}, "saddle": {"its_unstable_mode_moves_most": "H", "hydrogen": [{"nearest_O_Å": 1.511, "its_metals": "Sn at 1.81 Å (4 O)", "Bader_charge_e": -0.04}], "atoms_within_3.5_Å_of_the_moving_H_xyz": "H 0.00 0.00 0.00; O -0.44 -1.09 -0.95; Sn 1.01 0.26 1.49; In -0.59 0.42 -2.41; O 1.11 -1.87 1.35; In -2.42 -1.16 -0.33; O -1.25 2.27 -1.39; In 1.31 -2.61 -0.60; O 2.86 0.71 0.73; O 2.37 -1.07 -1.63; O -2.96 0.67 0.62; O -0.28 0.81 3.00; In -0.14 3.30 0.16; O 1.06 1.65 -2.78", "imaginary_wavenumber_cm⁻¹": 925}, "end": {"hydrogen_is": "a hydroxyl", "hydrogen": [{"nearest_O_Å": 1.006, "next_O_Å": 1.54, "between_those_O_Å": 2.53, "nearest_O's_metals": "In at 2.10 Å (5 O), In at 2.15 Å (6 O)", "Bader_charge_e": 0.61}], "trapped_electrons": {"of_the_highest_filled_level": "Sn with 4 O has 27% (and gains 0.93 e), In with 5 O has 5% (and gains 0.13 e)", "closest_of_those_metals": "Sn–In at 3.14 Å, against 3.36 in the perfect film"}}, "end_over_the_start_eV": {"r²SCAN": -0.24, "HSE06": -0.35, "DD-PBE0": -0.35, "HISS": -0.17, "HSE06, relaxed": -0.34}, "barrier_eV": {"r²SCAN": 0.8, "HSE06": 0.84, "DD-PBE0": 0.84, "HISS": 1.07, "HSE06, relaxed": 0.85}, "barrier's_range_across_methods": {"eV": 0.27, "percent_of_their_mean": 31}, "zero-point_change_eV": -0.07, "rates": {"100 °C": {"prefactor_THz": 29.0, "log10_of_the_rate_per_second": {"r²SCAN": 2.6, "HSE06": 2.1, "DD-PBE0": 2.2, "HISS": -1.0, "HSE06, relaxed": 2.0}, "range_in_decades": 3.6, "H's_rate_over_D's": 2.6}, "250 °C": {"prefactor_THz": 14.0, "log10_of_the_rate_per_second": {"r²SCAN": 5.4, "HSE06": 5.0, "DD-PBE0": 5.1, "HISS": 2.8, "HSE06, relaxed": 4.9}, "range_in_decades": 2.6, "H's_rate_over_D's": 1.9}, "400 °C": {"prefactor_THz": 9.8, "log10_of_the_rate_per_second": {"r²SCAN": 7.0, "HSE06": 6.7, "DD-PBE0": 6.7, "HISS": 5.0, "HSE06, relaxed": 6.6}, "range_in_decades": 2.0, "H's_rate_over_D's": 1.7}}}, {"hop": "H moves among the metals", "saddles_on_the_way": 4, "H_moves_Å": [2.63], "film's_change": {"furthest_move": "O by 2.21 Å", "move_over_0.5_Å": "7 O, 1 Sn and 1 In", "bonds_broken": "5 In–O and 4 Sn–O", "bonds_made": "7 In–O and 1 Sn–O"}, "saddle": {"its_unstable_mode_moves_most": "H", "hydrogen": [{"nearest_O_Å": 2.136, "its_metals": "Sn at 1.70 Å (4 O)", "Bader_charge_e": -0.29}], "atoms_within_3.5_Å_of_the_moving_H_xyz": "H 0.00 0.00 0.00; Sn 0.35 1.37 0.94; O 0.49 -1.90 0.85; O -1.23 -0.92 -1.66; O 0.39 2.23 -0.99; In 0.53 -2.27 -1.16; In -0.52 0.83 -2.49; O 1.49 -0.50 -2.18; O -1.19 1.08 2.21; O 1.45 0.40 2.36; In -1.23 -2.60 1.68; In -3.13 -0.66 -0.96", "imaginary_wavenumber_cm⁻¹": 119}, "end": {"hydrogen_is": "H on metal", "hydrogen": [{"nearest_O_Å": 2.379, "its_metals": "Sn at 1.84 Å (4 O), Sn at 1.95 Å (4 O)", "Bader_charge_e": -0.42}]}, "end_over_the_start_eV": {"r²SCAN": 0.63, "HSE06": 0.54, "DD-PBE0": 0.54, "HISS": 0.52, "HSE06, relaxed": 0.55}, "barrier_eV": {"r²SCAN": 0.99, "HSE06": 0.83, "DD-PBE0": 0.83, "HISS": 0.75, "HSE06, relaxed": 0.84}, "barrier's_range_across_methods": {"eV": 0.24, "percent_of_their_mean": 28}, "zero-point_change_eV": 0.01, "rates": {"100 °C": {"prefactor_THz": 1.2, "log10_of_the_rate_per_second": {"r²SCAN": -1.3, "HSE06": 0.9, "DD-PBE0": 0.8, "HISS": 1.9, "HSE06, relaxed": 0.7}, "range_in_decades": 3.2, "H's_rate_over_D's": 1.2}, "250 °C": {"prefactor_THz": 1.3, "log10_of_the_rate_per_second": {"r²SCAN": 2.6, "HSE06": 4.1, "DD-PBE0": 4.1, "HISS": 4.8, "HSE06, relaxed": 4.0}, "range_in_decades": 2.3, "H's_rate_over_D's": 1.1}, "400 °C": {"prefactor_THz": 1.3, "log10_of_the_rate_per_second": {"r²SCAN": 4.7, "HSE06": 5.9, "DD-PBE0": 5.9, "HISS": 6.5, "HSE06, relaxed": 5.9}, "range_in_decades": 1.8, "H's_rate_over_D's": 1.1}}}]}], "note_on_the_runs": "A run of rough relaxations has up to four, with the time of all and the steps of the longest.", "run_times": ["rough r²SCAN relaxations of a search, in our DFT code, 27 runs (155 atoms): 350 to 1,580 s each on 4 vCPUs (AMD EPYC, Intel Xeon).", "rough r²SCAN bands, with their saddles and descents, in our DFT code, 35 runs (155 atoms): 184 to 8,825 s each on 4 vCPUs (AMD EPYC, Intel Xeon).", "r²SCAN saddle search and single point, in our DFT code, 4 runs (155 atoms): 231 to 705 s each on 8 vCPUs (Intel Xeon).", "single points in HSE06, DD-PBE0, HISS, with the search for lower states, in our DFT code, 3 runs (155 atoms): 760 to 1,273 s each on 16 vCPUs (AMD EPYC, Intel Xeon).", "HSE06 saddle search and single point, in our DFT code (155 atoms): 882 s on 16 vCPUs (Intel Xeon).", "r²SCAN relaxation and single point, in our DFT code, 3 runs (155 atoms): 176 to 265 s each on 8 vCPUs (AMD EPYC, Intel Xeon).", "single points in HSE06, DD-PBE0, HISS, with the search for lower states, in our DFT code, 3 runs (155 atoms): 41 to 45 s each on one H100.", "HSE06 relaxation and single point, in our DFT code, 2 runs (155 atoms): 23 s each on one H100.", "the whole cell's rough r²SCAN force constants, by finite differences, in our DFT code, 4 runs (155 atoms): 171 to 177 s each on one H100.", "HSE06 saddle search and single point, in our DFT code, 2 runs (155 atoms): 30 to 32 s each on one H100.", "HSE06 relaxation and single point, in our DFT code (155 atoms): 410 s on 16 vCPUs (AMD EPYC)."]}